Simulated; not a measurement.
{"material": "amorphous As₂₆Si₂₀S₅₄", "family": "chalcogenide glasses", "design": {"Ge": 0, "As": 26, "Sb": 0, "Si": 20, "Ga": 0, "chalcogens": {"S": 100}}, "nominal_atomic_percent": {"As": 26, "Si": 20, "S": 54.0}, "method": "One small cell of this glass, which a learned potential quenched from the melt. r²SCAN-D3 in the DFT code relaxed the atoms without spin, in a cell whose volume the potential had set, and HSE06 was run on the result. A gap lies between a cell's highest filled and lowest empty levels at Γ. The gap without tail states leaves about four orbitals per hundred atoms out of each band. The formation energy is from the elements' crystals, with no correction. The quench is many orders of magnitude faster than any real melt's, and the glass has no hydrogen or pores, so a deposited film may be denser or lighter. This composition may crystallise or unmix when it is really melted. In tests r²SCAN-D3 lowered the potential's resting cells by 20 to 75 meV/atom, so the potential's structures are approximate.", "check_against_measurements": "None of these values has been checked against measurements.", "atoms_in_the_cell": {"As": 20, "S": 42, "Si": 15}, "shows_crystalline_order": false, "formation_energy_ev_per_atom": -0.394, "r2scan_gap_ev": 2.07, "r2scan_gap_without_tail_states_ev": 2.585, "hse06_gap_ev": 2.587, "hse06_gap_without_tail_states_ev": 3.154, "relaxation": {"converged": true, "steps": 35, "energy_change_ev": -0.999, "largest_force_left_ev_per_angstrom": 0.059}, "structure_from_the_learned_potential": {"cubic_cell_side_angstrom": 13.222, "positions_angstrom": {"As": [[5.936, 11.414, 11.022], [6.916, 11.018, 0.072], [0.329, 4.317, 0.627], [2.396, 0.856, 12.986], [7.491, 9.908, 9.667], [0.242, 1.609, 3.114], [1.8, 5.386, 2.278], [2.981, 3.582, 3.558], [5.812, 5.585, 5.287], [12.045, 3.543, 2.415], [12.349, 6.546, 0.442], [2.263, 9.362, 3.448], [2.52, 5.626, 11.414], [3.647, 6.603, 8.285], [3.361, 5.464, 5.154], [8.919, 7.335, 6.552], [5.661, 7.419, 6.97], [13.039, 5.377, 3.781], [3.371, 4.311, 7.315], [5.765, 3.782, 6.999]], "S": [[12.077, 7.074, 2.649], [11.581, 12.854, 7.438], [8.708, 2.738, 1.203], [0.214, 6.492, 7.449], [2.249, 8.896, 5.652], [1.223, 7.393, 10.753], [1.363, 13.154, 9.226], [3.961, 7.913, 2.94], [9.659, 8.795, 1.195], [11.41, 5.728, 9.866], [9.12, 9.215, 11.075], [10.181, 5.439, 6.48], [0.281, 1.35, 12.311], [5.654, 0.918, 0.622], [6.708, 0.25, 10.51], [6.105, 11.339, 6.539], [5.262, 2.065, 5.594], [10.344, 5.555, 13.214], [12.091, 11.706, 10.727], [7.211, 7.063, 13.22], [1.49, 12.421, 5.844], [7.436, 6.681, 8.156], [3.512, 1.582, 11.104], [4.988, 9.945, 0.528], [4.484, 5.988, 10.261], [8.752, 5.918, 3.08], [12.313, 10.491, 4.985], [6.989, 13.133, 3.609], [0.376, 9.953, 8.187], [2.079, 11.891, 12.46], [9.151, 11.116, 5.468], [8.503, 3.051, 4.637], [11.725, 0.726, 4.307], [6.371, 3.397, 11.853], [8.242, 0.892, 7.005], [8.91, 11.49, 8.935], [6.959, 9.547, 3.475], [3.726, 11.132, 3.512], [1.36, 4.229, 10.027], [5.927, 4.076, 2.17], [10.434, 8.422, 7.805], [1.285, 2.693, 4.795]], "Si": [[0.639, 12.807, 11.199], [7.192, 11.278, 4.689], [5.495, 1.452, 11.779], [11.352, 6.515, 7.878], [7.963, 3.95, 2.785], [6.663, 2.796, 0.637], [0.274, 5.962, 9.503], [7.232, 1.389, 5.175], [8.078, 11.997, 7.081], [9.017, 6.763, 1.121], [8.137, 8.98, 12.917], [12.606, 12.523, 5.573], [0.867, 10.385, 6.164], [5.004, 9.717, 2.633], [12.939, 11.906, 8.794]]}}, "structure_relaxed_by_dft": {"cubic_cell_side_angstrom": 13.222, "positions_angstrom": {"As": [[5.255, 10.387, 10.875], [6.719, 10.271, 12.831], [0.395, 4.028, 0.794], [1.94, 0.076, 0.75], [7.139, 10.002, 9.142], [0.013, 1.826, 3.667], [1.729, 5.365, 2.403], [2.824, 3.58, 3.749], [5.752, 5.625, 4.889], [11.899, 3.597, 2.528], [12.527, 6.143, 0.135], [2.427, 9.787, 3.717], [3.292, 6.715, 11.405], [4.089, 6.79, 8.003], [3.299, 5.508, 5.212], [9.378, 6.57, 6.211], [6.029, 7.459, 6.53], [12.863, 5.559, 3.727], [3.687, 4.417, 7.397], [5.996, 3.906, 6.664]], "S": [[12.099, 7.035, 2.197], [11.302, 12.859, 7.957], [8.592, 2.508, 0.798], [0.691, 6.543, 7.52], [2.636, 9.801, 5.968], [2.011, 8.331, 10.449], [0.939, 0.037, 10.014], [4.014, 8.172, 3.51], [9.704, 8.396, 0.323], [11.958, 6.906, 10.043], [8.892, 9.074, 10.235], [10.684, 5.007, 7.223], [12.992, 0.484, 0.165], [5.759, 0.245, 0.682], [4.871, 12.61, 10.449], [5.923, 11.872, 6.244], [5.352, 2.117, 5.377], [10.595, 5.035, 12.787], [11.873, 11.202, 11.07], [7.446, 6.443, 12.253], [1.314, 13.102, 6.606], [7.718, 6.541, 7.765], [2.844, 1.538, 12.438], [5.264, 8.905, 0.671], [5.101, 6.624, 9.997], [8.586, 5.84, 2.357], [12.567, 11.076, 5.092], [7.514, 0.074, 3.483], [0.357, 10.162, 8.338], [1.867, 11.319, 12.834], [9.039, 11.152, 5.821], [8.502, 3.296, 4.293], [11.522, 1.318, 5.073], [5.929, 2.545, 11.616], [8.379, 1.224, 6.831], [7.99, 12.102, 9.164], [7.183, 9.867, 3.303], [3.938, 11.393, 3.024], [1.867, 5.128, 10.581], [5.779, 3.659, 1.856], [10.794, 8.238, 6.921], [1.144, 3.059, 5.18]], "Si": [[0.28, 12.348, 11.826], [7.296, 11.508, 4.65], [4.801, 0.764, 12.072], [11.818, 6.677, 7.914], [7.861, 3.836, 2.316], [6.513, 2.244, 0.421], [0.822, 6.745, 9.654], [7.366, 1.599, 4.978], [7.843, 12.396, 7.099], [9.132, 6.339, 0.344], [8.113, 8.478, 12.103], [12.442, 12.966, 6.135], [0.97, 10.987, 6.473], [5.173, 9.711, 2.613], [12.724, 11.903, 9.232]]}}, "run_times": ["a learned potential's quench at 0.5 K/ps in LAMMPS, 4 melts to a run, 4 runs (400 atoms): 6,950 to 7,787 s each on 4 vCPUs (AMD EPYC).", "a learned potential's quench of 6 small cells in LAMMPS (78 atoms): 305 s on 4 vCPUs (AMD EPYC).", "r²SCAN-D3 relaxation, 6 runs (77 to 82 atoms): 52 to 252 s each on 16 vCPUs (AMD EPYC).", "r²SCAN-D3 single point, 6 runs (77 to 82 atoms): 6 to 16 s each on 16 vCPUs (AMD EPYC, Intel Xeon).", "HSE06 single point, 6 runs (77 to 82 atoms): 18 to 36 s each on 16 vCPUs (AMD EPYC)."]}